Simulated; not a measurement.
{"series": "Adsorption of water and the alcohols, ROH, on Mo(110), with half a layer of O in threefold hollows (2×1), beyond DFT", "what_changes": "the group R", "about": "These values are gathered from the members' own records, and the series may have further members that aren't given here. A pair of members is compared in the methods that have both. The methods disagree on it if two put it in opposite orders, each by more than any stated margin, and it's otherwise too close to tell if one is within that margin. Signs are counted likewise. A percentage is null where the mean size is within the margin. Agreement between methods doesn't show that they're right.", "quantities": [{"quantity": "adsorption energy, in eV", "methods_and_checks": ["Plane-wave PAW DFT, with one adsorbate in a periodic slab's cell. A learned potential proposed the poses, r²SCAN+rVV10 relaxed the best, and the other functionals took its lowest structure, which they relaxed again on metals and left as it was elsewhere, so another form may be lower in them. Each value is for the lowest structure found in which the adsorbate stays whole, counted from the clean slab and the free adsorbate, and is negative for binding. A member that reacted in every start, or in effect in its lowest structure, is missing. Reactions weren't searched for and no barrier was calculated, so a member with no remark on a lower product may be only metastable too. Members can also differ in their cell, as each one's coverage shows, and unlike surfaces in their slab's thickness and in how fully they're ended. The methods beyond DFT are single points on r²SCAN+rVV10's structures. The RPA takes the whole slab and PBEsol's orbitals, and rSE adds renormalised single excitations. A CCSD(T)-corrected value is RPA+rSE's on the slab, or failing that r²SCAN+rVV10's, plus CCSD(T)'s difference from it on a capped cluster."], "members": [{"member": "H2O", "note": "0.9 per nm²; O bonded to the surface's Mo at 2.32 Å; in r²SCAN+rVV10 its class is unchecked against measurements; in RPA its class is unchecked against measurements", "RPA": -0.59, "r²SCAN+rVV10": -0.78, "rev-vdW-DF2": -0.67, "vdW-DF2": -0.55, "RPBE": -0.23}, {"member": "EtOH", "note": "0.9 per nm²; O bonded to the surface's Mo at 2.37 Å; in r²SCAN+rVV10 its class is unchecked against measurements; in RPA its class is unchecked against measurements", "RPA": -0.91, "r²SCAN+rVV10": -1.12, "rev-vdW-DF2": -0.96, "vdW-DF2": -0.77}], "agreement": {"margin": 0.05, "all methods": {"on_each_member's_sign": {"agree": 2, "disagree": 0}, "on_each_pair's_order": {"agree": 1, "disagree": 0}}, "r²SCAN+rVV10 against RPA": {"on_each_member's_sign": {"agree": 2, "disagree": 0}, "on_each_pair's_order": {"agree": 1, "disagree": 0}, "mean_difference": -0.2, "mean_absolute_difference_as_percent_of_the_mean_size": 26.7, "mean_absolute_difference_in_changes_between_members_as_percent_of_their_mean_size": 6.3}, "rev-vdW-DF2 against RPA": {"on_each_member's_sign": {"agree": 2, "disagree": 0}, "on_each_pair's_order": {"agree": 1, "disagree": 0}, "mean_difference": -0.065, "mean_absolute_difference_as_percent_of_the_mean_size": 8.7, "mean_absolute_difference_in_changes_between_members_as_percent_of_their_mean_size": 9.4}, "vdW-DF2 against RPA": {"on_each_member's_sign": {"agree": 2, "disagree": 0}, "on_each_pair's_order": {"agree": 1, "disagree": 0}, "mean_difference": 0.09, "mean_absolute_difference_as_percent_of_the_mean_size": 12.0, "mean_absolute_difference_in_changes_between_members_as_percent_of_their_mean_size": 31.3}}}]}